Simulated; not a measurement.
{"series": "O replaced by 2 Cl, on bare Cu₂O(111)", "what_changes": "the coverage", "about": "These values are gathered from the members' own records, and the series may have further members that aren't given here. A pair of members is compared in the methods that have both. The methods disagree on it if two put it in opposite orders, each by more than any stated margin, and it's otherwise too close to tell if one is within that margin. Signs are counted likewise. A percentage is null where the mean size is within the margin. Agreement between methods doesn't show that they're right.", "quantities": [{"quantity": "the mean energy of O(surface) + 2 HCl(g) → 2 Cl(surface) + H₂O(g), in eV", "methods_and_checks": ["r²SCAN+rVV10, on the lowest structures that a search on learned potentials and DFT's relaxations found. A mean or a change counts from the starting surface. RPBE, rev-vdW-DF2 and HSE06 are single points on the r²SCAN+rVV10 structures and lattice, and of those only rev-vdW-DF2 has dispersion. The cell keeps the untreated lattice, so a modified layer can be strained. Energies have no zero-point, thermal or spin–orbit terms, and none is a barrier. These values haven't been checked against measurements."], "members": [{"member": "0.8 per nm², or 1/4 for each (1×1) cell of the unreconstructed face", "note": "Back bonds broken in the cell, besides those of the atoms that were exchanged: 12. Added atoms that lie beneath a neighbour: 0. Atoms other than H, N, O, S and halogens that lie over 1.2 Å from the starting places that they best match: 5 Cu (up to 6.0 Å; 1 lifted by over 1.5 Å, and at most 2.1). New bonds among the surface's own atoms: 15 Cu–Cu. These changes count from a shifted, turned or mirrored copy of the starting surface, which is nearer to this structure. Its own record lists a doubt.", "r²SCAN+rVV10": -3.22, "RPBE": -2.87, "rev-vdW-DF2": -3.03, "HSE06": -2.41}, {"member": "2.4 per nm², or 3/4 for each (1×1) cell of the unreconstructed face", "note": "Back bonds broken in the cell, besides those of the atoms that were exchanged: 11. Added atoms that lie beneath a neighbour: 0. Atoms other than H, N, O, S and halogens that lie over 1.2 Å from the starting places that they best match: 6 Cu (up to 3.0 Å; 1 lifted by over 1.5 Å, and at most 1.6). New bonds among the surface's own atoms: 18 Cu–Cu and 2 Cu–O. Its own record lists a doubt.", "r²SCAN+rVV10": -2.74, "RPBE": -2.11, "rev-vdW-DF2": -2.48, "HSE06": -2.3}, {"member": "4.8 per nm², or 3/2 for each (1×1) cell of the unreconstructed face", "note": "Back bonds broken in the cell, besides those of the atoms that were exchanged: 13. Added atoms that lie beneath a neighbour: 0. Atoms other than H, N, O, S and halogens that lie over 1.2 Å from the starting places that they best match: 8 Cu (up to 4.2 Å; 4 lifted by over 1.5 Å, and at most 2.3). With so many moved, another matching of the atoms could give far fewer broken and new bonds. New bonds among the surface's own atoms: 9 Cu–Cu.", "r²SCAN+rVV10": -2.33, "RPBE": -1.74, "rev-vdW-DF2": -2.15, "HSE06": -2.33}, {"member": "7.3 per nm², or 9/4 for each (1×1) cell of the unreconstructed face", "note": "Back bonds broken in the cell, besides those of the atoms that were exchanged: 21. Added atoms that lie beneath a neighbour: 7. Atoms other than H, N, O, S and halogens that lie over 1.2 Å from the starting places that they best match: 13 Cu (up to 4.8 Å; 9 lifted by over 1.5 Å, and at most 4.6). With so many moved, another matching of the atoms could give far fewer broken and new bonds. New bonds among the surface's own atoms: 11 Cu–Cu and 1 Cu–O.", "r²SCAN+rVV10": -1.96, "RPBE": -1.5, "rev-vdW-DF2": -1.8, "HSE06": -2.02}], "agreement": {"margin": 0.03, "all methods": {"on_each_member's_sign": {"agree": 4, "disagree": 0}, "on_each_pair's_order": {"agree": 5, "disagree": 0, "too_close_to_tell": 1}}, "RPBE against r²SCAN+rVV10": {"on_each_member's_sign": {"agree": 4, "disagree": 0}, "on_each_pair's_order": {"agree": 6, "disagree": 0}, "mean_difference": 0.508, "mean_absolute_difference_as_percent_of_the_mean_size": 19.8, "mean_absolute_difference_in_changes_between_members_as_percent_of_their_mean_size": 23.2}, "rev-vdW-DF2 against r²SCAN+rVV10": {"on_each_member's_sign": {"agree": 4, "disagree": 0}, "on_each_pair's_order": {"agree": 6, "disagree": 0}, "mean_difference": 0.198, "mean_absolute_difference_as_percent_of_the_mean_size": 7.7, "mean_absolute_difference_in_changes_between_members_as_percent_of_their_mean_size": 7.4}, "HSE06 against r²SCAN+rVV10": {"on_each_member's_sign": {"agree": 4, "disagree": 0}, "on_each_pair's_order": {"agree": 5, "disagree": 0, "too_close_to_tell": 1}, "mean_difference": 0.298, "mean_absolute_difference_as_percent_of_the_mean_size": 12.8, "mean_absolute_difference_in_changes_between_members_as_percent_of_their_mean_size": 72.8}}}, {"quantity": "the rise of the vacuum level over the slab's inside, in eV", "methods_and_checks": ["r²SCAN+rVV10, on the lowest structures that a search on learned potentials and DFT's relaxations found. A mean or a change counts from the starting surface. RPBE, rev-vdW-DF2 and HSE06 are single points on the r²SCAN+rVV10 structures and lattice, and of those only rev-vdW-DF2 has dispersion. The cell keeps the untreated lattice, so a modified layer can be strained. Energies have no zero-point, thermal or spin–orbit terms, and none is a barrier. These values haven't been checked against measurements. A rebuilt layer's shift of levels depends on the structure that its search ended in, which all the methods share. In 76 such layers a second search moved it by a mean 22% (0.24 eV) in r²SCAN+rVV10, and by up to 2 eV, with a change of sign. It moved 78 plain overlayers' shifts by a mean 4%, and seven of those by 0.05 to 0.5 eV."], "members": [{"member": "0.8 per nm², or 1/4 for each (1×1) cell of the unreconstructed face", "note": "Its own record lists a doubt.", "r²SCAN+rVV10": 0.27, "RPBE": 0.33, "rev-vdW-DF2": 0.28, "HSE06": 0.31}, {"member": "2.4 per nm², or 3/4 for each (1×1) cell of the unreconstructed face", "note": "Its own record lists a doubt.", "r²SCAN+rVV10": 0.77, "RPBE": 0.81, "rev-vdW-DF2": 0.7, "HSE06": 0.8}, {"member": "4.8 per nm², or 3/2 for each (1×1) cell of the unreconstructed face", "r²SCAN+rVV10": 0.69, "RPBE": 0.72, "rev-vdW-DF2": 0.61, "HSE06": 0.89}, {"member": "7.3 per nm², or 9/4 for each (1×1) cell of the unreconstructed face", "r²SCAN+rVV10": 1.31, "RPBE": 1.34, "rev-vdW-DF2": 1.2, "HSE06": 1.59}], "agreement": {"margin": 0.03, "all methods": {"on_each_member's_sign": {"agree": 4, "disagree": 0}, "on_each_pair's_order": {"agree": 5, "disagree": 1}}, "RPBE against r²SCAN+rVV10": {"on_each_member's_sign": {"agree": 4, "disagree": 0}, "on_each_pair's_order": {"agree": 6, "disagree": 0}, "mean_difference": 0.04, "mean_absolute_difference_as_percent_of_the_mean_size": 5.3, "mean_absolute_difference_in_changes_between_members_as_percent_of_their_mean_size": 3.1}, "rev-vdW-DF2 against r²SCAN+rVV10": {"on_each_member's_sign": {"agree": 4, "disagree": 0}, "on_each_pair's_order": {"agree": 6, "disagree": 0}, "mean_difference": -0.0625, "mean_absolute_difference_as_percent_of_the_mean_size": 8.9, "mean_absolute_difference_in_changes_between_members_as_percent_of_their_mean_size": 11.6}, "HSE06 against r²SCAN+rVV10": {"on_each_member's_sign": {"agree": 4, "disagree": 0}, "on_each_pair's_order": {"agree": 5, "disagree": 1}, "mean_difference": 0.138, "mean_absolute_difference_as_percent_of_the_mean_size": 18.1, "mean_absolute_difference_in_changes_between_members_as_percent_of_their_mean_size": 28.4}}}, {"quantity": "the energy to take off CuCl(g), in eV", "methods_and_checks": ["r²SCAN+rVV10. Each value is one local removal from the lowest structure that a search found, with ligands from within 5 Å. What stays behind was only relaxed, so a value is an upper bound, and can jump by several eV between members with the atom that was within reach and how well its hole heals. All the methods share those structures, so their agreement doesn't make such a jump a trend in etching. None has been checked against a measurement. RPBE, rev-vdW-DF2 and HSE06 are single points on the r²SCAN+rVV10 structures and lattice, and of those only rev-vdW-DF2 has dispersion. The cell keeps the untreated lattice, so a modified layer can be strained. Energies have no zero-point, thermal or spin–orbit terms, and none is a barrier."], "members": [{"member": "0.8 per nm², or 1/4 for each (1×1) cell of the unreconstructed face", "note": "Bonds cut: 1 Cu–O, 4 Cu–Cu and 1 Cu–Cl. It had 1 of its 1 ligand already. Its own record lists a doubt.", "r²SCAN+rVV10": 3.68, "RPBE": 2.07, "rev-vdW-DF2": 3.06, "HSE06": 2.8}, {"member": "2.4 per nm², or 3/4 for each (1×1) cell of the unreconstructed face", "note": "Bonds cut: 1 Cu–O and 5 Cu–Cu. It had 1 of its 1 ligand already. Its own record lists a doubt.", "r²SCAN+rVV10": 3.15, "RPBE": 1.56, "rev-vdW-DF2": 2.56, "HSE06": 2.16}, {"member": "4.8 per nm², or 3/2 for each (1×1) cell of the unreconstructed face", "note": "Bonds cut: 2 Cu–Cu and 2 Cu–Cl. It had 1 of its 1 ligand already.", "r²SCAN+rVV10": 3.16, "RPBE": 2.1, "rev-vdW-DF2": 2.79, "HSE06": 2.42}, {"member": "7.3 per nm², or 9/4 for each (1×1) cell of the unreconstructed face", "note": "Bonds cut: 1 Cu–Cu and 3 Cu–Cl. It had 1 of its 1 ligand already.", "r²SCAN+rVV10": 2.6, "RPBE": 1.44, "rev-vdW-DF2": 2.13, "HSE06": 1.86}], "agreement": {"margin": 0.03, "all methods": {"on_each_member's_sign": {"agree": 4, "disagree": 0}, "on_each_pair's_order": {"agree": 4, "disagree": 0, "too_close_to_tell": 2}}, "RPBE against r²SCAN+rVV10": {"on_each_member's_sign": {"agree": 4, "disagree": 0}, "on_each_pair's_order": {"agree": 4, "disagree": 0, "too_close_to_tell": 2}, "mean_difference": -1.35, "mean_absolute_difference_as_percent_of_the_mean_size": 43.1, "mean_absolute_difference_in_changes_between_members_as_percent_of_their_mean_size": 64.0}, "rev-vdW-DF2 against r²SCAN+rVV10": {"on_each_member's_sign": {"agree": 4, "disagree": 0}, "on_each_pair's_order": {"agree": 5, "disagree": 0, "too_close_to_tell": 1}, "mean_difference": -0.513, "mean_absolute_difference_as_percent_of_the_mean_size": 16.3, "mean_absolute_difference_in_changes_between_members_as_percent_of_their_mean_size": 26.8}, "HSE06 against r²SCAN+rVV10": {"on_each_member's_sign": {"agree": 4, "disagree": 0}, "on_each_pair's_order": {"agree": 5, "disagree": 0, "too_close_to_tell": 1}, "mean_difference": -0.838, "mean_absolute_difference_as_percent_of_the_mean_size": 26.6, "mean_absolute_difference_in_changes_between_members_as_percent_of_their_mean_size": 27.4}}}]}